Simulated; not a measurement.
{"property": "ideal compressive strength", "host": "AlAs", "host_structure": "zinc-blende", "load": "compression along [1 1 0]", "series": ["Ideal strengths of zinc-blende AlAs", "The ideal strength of zinc-blende crystals in compression along [1 1 0]"], "definition": "The crystal is shortened along [1 1 0], which is z, with its atoms and the other five stresses relaxed. The stress and strain along z count as positive in compression. The x axis is along [0 0 1]. The ideal strength is the first peak of the true stress against the engineering strain, along a path that keeps the cell's periodicity and the symmetry that the load leaves. It is an upper bound for a crystal with no defects, and real ones usually fail far below it.", "method": "r²SCAN, PBEsol and RPBE each relaxed the crystal and followed its own path, in VASP 6.6.1 (a patched build), in a cell of 2 atoms with 5,832 k-points and Gaussian smearing of 0.1 eV. All values are from plane waves to 600 eV and the PAW datasets Al and As_d. Stresses were corrected for the basis's Pulay stress. An optimiser of ours relaxed whatever the load's symmetry leaves free, until what was left should change the stress by about 1% or 0.02 GPa, though a point, even the peak, can be some 6% high where the crystal is about to give way. The highest point was then nudged, within that symmetry, and relaxed again more tightly. A fall of under 2% or 0.03 GPa isn't counted as a peak. The peak is the highest calculated point, so its strain can be off by half a step, and its stress can be about 2% low. HSE06 is a single point at r²SCAN's peak, on 125 k-points. Its stress is the slope of its energy along that path, with r²SCAN's change to the finer mesh added, so it only estimates its own peak. The runs had no spin, and at the highest stress a start from parallel moments found no lower state. r²SCAN's path was tested near its highest stress, and further back if it was unstable there. The test took the phonons by finite displacements (Phonopy), at the 16 wavevectors of a supercell of 32 atoms with 64 k-points, and long waves in every direction from the elastic constants under that stress. It misses instabilities at other wavevectors, and any that has healed by that strain. Wavevectors are in the conventional cell's reciprocal vectors. Gaps are those on the k-mesh. There is no spin–orbit coupling, zero-point motion or temperature.", "known_errors": "Values of this sort haven't been checked against measurements. In a sample of cases, a finer k-mesh with less smearing moved most peaks by under 1%, but several metals' by up to 7%. Where a curve pauses, the mesh can also decide whether that pause counts as the first peak, and so change the value severalfold. Single points in a second code, our DFT code, on the same structures gave most peak stresses within 2%, and all over 1 GPa within 6%. Where PBEsol's peak was estimated in the same way as HSE06's, as a test, it missed that functional's own by 1% at the median, but by over 10% in a few cases.", "doubts": ["Some of these results are doubtful; see the notes after them."], "peak_stress_GPa": {"r2SCAN": 28.9, "PBEsol": 21.3, "RPBE": 23.5, "HSE06": 29.1}, "agreement": "The methods span 7.8 GPa, or 30% of their mean size.", "strain_at_the_peak_percent": {"r2SCAN": 18.0, "PBEsol": 16.0, "RPBE": 17.3}, "how_the_path_ends": {"r2SCAN, PBEsol and RPBE": "The stress passes through a smooth peak."}, "earlier_instability": "In r²SCAN the path becomes unstable at about 13.0% strain and 20.9 GPa, which is 72% of its highest stress, by a long elastic wave that runs along about (0, 0, 1) in x, y and z and moves the atoms along (0, 1, 0). Beyond that the crystal would leave this path. It may fail there, or turn into a less symmetric form that carries more, which wasn't followed.", "peak_stress_over_modulus_under_this_load_r2SCAN": 0.245, "unstrained_crystal": {"space_group": "F-43m (216)", "conventional_cell_to_which_the_indices_refer": {"r2SCAN": {"a_ang": 5.675}, "PBEsol": {"a_ang": 5.675}, "RPBE": {"a_ang": 5.769}}, "modulus_under_this_load_from_the_elastic_constants_r2SCAN_GPa": 118, "the_same_from_a_parabola_through_the_path's_first_three_points_r2SCAN_GPa": 117, "structure_r2SCAN": {"cell_ang": [[2.838, -2.006, 2.006], [2.838, 2.006, 2.006], [0.0, 0.0, 4.013]], "atoms_ang": ["Al 0.000 0.000 0.000", "As 1.419 0.000 2.006"]}}, "path_r2SCAN": {"columns": ["strain_percent", "stress_GPa", "energy_meV_per_atom", "volume_change_percent", "strain_along_x_percent", "strain_along_y_percent", "the_Al–As_bond_that_stretches_most_ang", "gap_eV"], "rows": ["0.0 | 0.0 | 0.0 | 0.0 | 0.0 | 0.0 | 2.457 | 1.81", "0.8 | 0.96 | 0.5 | -0.4 | 0.4 | 0.0 | 2.457 | 1.74", "2.0 | 2.47 | 3.5 | -1.1 | 0.9 | 0.0 | 2.456 | 1.63", "4.0 | 5.16 | 14.4 | -2.2 | 1.8 | 0.1 | 2.454 | 1.42", "6.0 | 8.11 | 33.7 | -3.4 | 2.6 | 0.1 | 2.45 | 1.19", "8.0 | 11.4 | 62.3 | -4.7 | 3.4 | 0.2 | 2.447 | 0.93", "10.0 | 14.9 | 101.1 | -5.9 | 4.2 | 0.3 | 2.443 | 0.63", "12.0 | 19.0 | 151.6 | -7.4 | 4.8 | 0.3 | 2.438 | 0.31", "14.0 | 23.0 | 215.0 | -8.7 | 5.7 | 0.4 | 2.433 | 0.0", "16.0 | 27.0 | 291.4 | -10.2 | 6.0 | 0.9 | 2.427 | 0.0", "18.0 | 28.9 | 377.7 | -11.4 | 5.9 | 2.1 | 2.422 | 0.0", "19.0 | 28.4 | 422.0 | -11.7 | 5.5 | 3.3 | 2.422 | 0.0", "20.0 | 27.3 | 465.2 | -12.0 | 5.2 | 4.5 | 2.424 | 0.0"]}, "tests_of_stability_r2SCAN": {"columns": ["strain_percent", "lowest_phonon", "stiffness_of_the_softest_long_wave_GPa"], "rows": ["12.0 | 1.74 THz at q = (0.5, 0.5, 0) | 3.1", "14.0 | 1.10 THz at q = (0.5, 0.5, 0) | -3.4", "16.0 | 1.19i THz at q = (0.5, 0.5, 0) | -8.8", "18.0 | 1.50i THz at q = (0.5, 0.5, 0) | -11.1"]}, "path_PBEsol_strain_percent_and_stress_GPa": "0.0 -0.01; 0.8 0.85; 2.0 2.2; 4.0 4.61; 6.0 7.25; 8.0 10.1; 10.0 13.3; 12.0 16.6; 14.0 19.8; 16.0 21.3; 18.0 20.9", "path_RPBE_strain_percent_and_stress_GPa": "0.0 0.0; 0.8 0.84; 2.0 2.14; 4.0 4.51; 6.0 7.08; 8.0 9.81; 10.0 12.9; 12.0 16.2; 14.0 19.9; 16.0 22.7; 17.3 23.5; 18.0 23.3; 18.5 23.0; 19.0 22.3; 20.0 20.3", "at_the_highest_stress_r2SCAN": {"space_group": "Imm2 (44)", "stresses_xx_yy_zz_yz_xz_xy_GPa_tension_positive": [-0.01, -0.03, -28.9, 0.0, 0.0, 0.0], "bonds_in_the_cell_with_their_lengths_unstrained_and_here_ang": ["2 Al–As: 2.46 to 2.42", "2 Al–As: 2.46 to 2.38"], "structure": {"cell_ang": [[3.004, -2.048, 1.645], [3.004, 2.048, 1.645], [0.0, 0.0, 3.291]], "atoms_ang": ["Al -0.105 0.000 0.000", "As 1.608 0.000 1.645"]}}, "gaps_there_on_HSE06's_mesh_eV": {"HSE06": 0.0, "r2SCAN": 0.0}, "notes_on_the_results": {"doubts": ["HSE06's estimate is rough, since on its coarser k-mesh the same estimate of r²SCAN's own stress is 20% off."]}, "run_times": ["r²SCAN relaxation of the crystal, in VASP (2 atoms): 198 s on 16 vCPUs (AMD EPYC).", "r²SCAN relaxations along the path, in VASP, 2 runs (2 atoms): 159 to 1,300 s each on 16 vCPUs (AMD EPYC, Intel Xeon).", "r²SCAN single point at the peak, and a trial of moments, in VASP (2 atoms): 296 s on 16 vCPUs (Intel Xeon).", "HSE06 single point at the peak, in VASP (2 atoms): 108 s on 32 vCPUs (AMD EPYC).", "r²SCAN single point at the peak, in VASP (2 atoms): 37 s on 16 vCPUs (AMD EPYC).", "r²SCAN phonons and stiffness of the unstrained crystal, in VASP (32 atoms): 2,181 s on 32 vCPUs (AMD EPYC).", "r²SCAN phonons and stiffness of the strained crystal, in VASP, 4 runs (32 atoms): 3,084 to 5,792 s each on 32 vCPUs (AMD EPYC, Intel Xeon).", "PBEsol relaxation of the crystal, in VASP (2 atoms): 16 s on 16 vCPUs (AMD EPYC).", "PBEsol relaxations along the path, in VASP (2 atoms): 443 s on 16 vCPUs (AMD EPYC).", "RPBE relaxation of the crystal, in VASP (2 atoms): 34 s on 16 vCPUs (AMD EPYC).", "RPBE relaxations along the path, in VASP (2 atoms): 776 s on 16 vCPUs (AMD EPYC)."]}